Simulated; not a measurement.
{"what": "One F atom of 5 eV hits Si(100)-(2×1), with one Br on each dimer atom, along the normal, as an ion from a plasma would", "aimed_at": "point 1 of an evenly scattered sequence", "series": "Other records change one of the energy, the projectile, the angle, the aim and the surface.", "method": "Born–Oppenheimer dynamics on r²SCAN forces from plane-wave PAW DFT in VASP, at a cutoff of 400 eV, with the PAW files Si_GW, H_GW, Br_GW and F_GW_new, the Γ point, Gaussian smearing of 0.08 eV and no dipole correction. Our script moved the atoms by velocity Verlet, with a varying time step. The slab was relaxed in r²SCAN, to forces of 0.04 eV/Å, and starts at rest, with no thermal or zero-point motion. The F arrives as a neutral atom with 5 eV far from the surface, and stands for an ion that has been neutralised on its way in. It starts spin-polarised, and the total spin is free to change. The atoms at the slab's back are on weak springs, with friction and a mass of at least 16 daltons, so that they take up the shock as a deep solid would. Atoms over 6.1 Å to the side of the first contact have a weaker friction, which takes up what would have spread sideways, unless the projectile has touched them or they're off their sites. Spin-polarised states are tried as atoms come loose. They're also tried every 70 steps while a bond is broken. From 326 fs on, up to 32 more trials come every four steps while a recoil of B, C, N, O, S, Se, Mo or W that has been torn from its bonds has no moment, or has come back with a high spin (when a lower one is tried), and up to 20 of them every ten steps while a bond is broken and there's no spin. A torn recoil counts as loose. If a trial's state is lower, and the atom or group that gains the moment is loose, that gets the difference back as motion, having been pulled back by too high a state. Otherwise the difference is lost. Whatever comes clear of the slab is taken out of the cell, and its energy is corrected for the rest of its way by calculating it and the slab apart. The run ends 60 fs after the last atom had 1 eV or was on its way out, or at a limit of time or steps. It goes on for up to 510 fs after the hardest collision while a halogen, or a projectile heavier than He, is driven in and most of the energy is potential, since it may then rebound. This one first stopped at 326 fs, and was continued in case a displaced atom had been slow only at its turning point. If a bond has changed, an atom other than H is over 2 Å from its place, or the slab has gained or lost an atom, it's then relaxed with its back held, which is a sudden quench.", "surface": "The slab was cut from the bulk crystal, with 7 atomic layers and an H-capped back. The lowest 2 layers and their H are held. For this impact it was repeated sideways, to 2 times the area and thickened by 2.7 Å of its crystal. The cell is Si₁₄₄Br₁₆H₃₂, over 236 Å², and 13.7 Å thick. Here only 64 atoms count as its back, and the rest are free.", "known_errors": "This is one trajectory, and no yield or mean. The first collision changes smoothly with the aim and the energy, but what leaves and what damage stays can change wholly with a shift of a few tenths of an Å, as a real surface's vibrations would bring. The surface is undamaged, where one under a plasma is soon disordered. The electrons stay in their ground state, so an ion's neutralisation energy and any heating of the electrons are left out. Along the part of its path that lies no more than 1 Å outside the slab, Lindhard and Scharff's formula puts the projectile's loss to them at 0.4 eV (9% of its energy), which is only a rough guide for so slow an atom. The usual cells' sizes and frictions were tested with the learned potential NEP89 and a ZBL repulsion, on 780 impacts of Ar at 25 to 75 eV on 13 surfaces, against cells of about 800 to 1,500 atoms, which for the amorphous ones were wider but no deeper. The projectile's fate was the same in 97%, and the energy that it kept differed by a mean 0.4% of the impact's. Where either cell lost an atom off its top, both lost as many in about 70%. The counts of broken bonds differed by 28% of their mean. This sort of impact hasn't been checked against measurements.", "depths": "Depths count down from the host's top, which is the highest atom of its own elements in the slab at rest, outside any loose molecule, and are negative above that. Bonds are judged by distance.", "first_atoms_near_the_line_of_flight_in_r²SCAN": [{"atom": "Br", "depth_Å": -2.1, "off_the_line_by_Å": 0.93, "bonded_to": "1 Si", "its_shortest_bond_Å": 2.22, "Bader_charge_e": -0.65}, {"atom": "Si", "depth_Å": 0.0, "off_the_line_by_Å": 0.7, "bonded_to": "3 Si and 1 Br", "its_shortest_bond_Å": 2.22, "Bader_charge_e": 0.69}, {"atom": "Si", "depth_Å": 1.2, "off_the_line_by_Å": 1.33, "bonded_to": "4 Si", "its_shortest_bond_Å": 2.35}, {"atom": "Si", "depth_Å": 2.69, "off_the_line_by_Å": 1.8, "bonded_to": "4 Si", "its_shortest_bond_Å": 2.33}], "outcome_in_r²SCAN": "The F is reflected, and keeps 1.43 eV (28.5% of its energy). Nothing else leaves within 542 fs. No bond is left broken or new.", "the_trajectory_in_r²SCAN": {"fs": 542, "steps": 222, "the_projectile's_greatest_depth_Å": -2.84, "its_closest_approaches_Å": {"Br": 1.52, "Si": 2.97}, "what_came_clear": [{"what": "F", "through": "the top", "clear_after_fs": 149, "kinetic_energy_far_away_eV": 1.43, "degrees_from_the_normal": 37, "turned_by_degrees": 143, "cost_of_the_rest_of_its_way_when_taken_out_eV": 0.47}], "greatest_kinetic_energy_of_one_of_the_slab's_atoms_eV": {"Si": {"in_the_trajectory": 0.08, "from_a_head-on_collision_of_two_free_atoms": 4.81}, "Br": {"in_the_trajectory": 1.73, "from_a_head-on_collision_of_two_free_atoms": 3.1}}, "where_the_energy_is_at_the_end_eV": {"the_motion_of_all_that_left": 1.43, "the_motion_of_all_that_stayed": 1.45, "potential_energy": 1.42, "taken_up_by_friction": 0.72, "lost_by_the_total's_error": -0.02}, "some_steps": {"columns": ["fs", "the projectile's depth, Å", "its kinetic energy, eV", "its nearest atom, Å", "the slab's kinetic energy, eV", "the potential energy, eV"], "rows": [[1.2, -5.36, 5.46, "Br 3.39", 0.0, -0.46], [9.6, -4.73, 5.56, "Br 2.79", 0.0, -0.56], [18.0, -4.1, 5.72, "Br 2.20", 0.01, -0.71], [26.4, -3.47, 4.34, "Br 1.66", 0.03, 0.62], [30.9, -3.22, 2.34, "Br 1.52", 0.3, 2.39], [38.3, -3.05, 3.08, "Br 1.72", 1.5, 0.4], [48.7, -2.99, 3.81, "Br 2.44", 1.79, -0.6], [58.9, -2.94, 3.79, "Br 2.59", 1.7, -0.49], [79.7, -2.84, 3.2, "Br 1.90", 1.47, 0.33], [96.3, -3.04, 1.48, "Br 1.75", 2.47, 1.03], [110.6, -3.58, 2.04, "Br 2.47", 2.6, 0.35], [138.8, -4.66, 1.94, "Br 3.44", 2.04, 1.08], [181.6, null, null, null, 1.25, 2.32], [517.6, null, null, null, 1.43, 1.48]]}}, "the_hardest_collision": {"about": "The step with the greatest force on the projectile, before anything had left. Its potential energy counts from the slab at rest and the projectile far away, and is a single point in each method on r²SCAN's structures. ", "fs": 30.9, "depth_Å": -3.22, "nearest_atom": "Br", "distance_Å": 1.52, "r²SCAN_force_eV_per_Å": 16.0, "the_projectile's_kinetic_energy_eV": 2.34, "potential_energy_eV": {"r²SCAN": 2.39, "r²SCAN+rVV10": 2.32, "PBEsol": 1.61, "RPBE": 2.5}, "the_methods'_spread": "0.89 eV, which is 18% of the impact's energy", "potential_energy_in_tests_eV": {"r²SCAN with more k-points": 2.39}}, "starting_structure": {"about": "36 atoms at and beneath the first contact, relaxed in r²SCAN. All places are in Cartesian Å, with x and y from the aim, and z from the host's top. The line of flight crosses x = y = 0 at z = 4.09.", "cell": [[10.872, 10.872, 0.0], [-10.872, 10.872, 0.0], [0.0, 0.0, 27.7]], "r²SCAN_gap_on_these_k-points_eV": 1.2, "atoms": ["Br 0.93 0.06 2.10", "Br -1.79 -2.66 2.10", "Br -1.81 2.79 2.10", "Br 3.63 -2.65 2.10", "Br -4.53 0.07 2.10", "Br 3.64 2.78 2.10", "Br 0.91 -5.36 2.10", "Br 0.91 5.51 2.10", "Si 0.41 0.57 0.00", "Si -1.30 2.28 -0.01", "Si -2.31 -2.15 0.00", "Si -4.01 -0.44 -0.01", "Si 3.13 3.29 0.00", "Si 1.42 5.00 -0.01", "Si 4.14 -3.16 -0.01", "Si 1.42 -5.87 -0.01", "Si -0.51 -1.23 -1.20", "Si 2.21 1.49 -1.20", "Si -3.23 -3.94 -1.20", "Si -3.09 1.36 -1.21", "Si -0.38 4.08 -1.21", "Si 2.34 -4.08 -1.21", "Si 5.06 -1.36 -1.21", "Si -5.81 -1.36 -1.21", "Si 0.91 -2.65 -2.45", "Si 3.63 0.07 -2.45", "Si -4.52 2.79 -2.45", "Si -1.80 -5.37 -2.45", "Si -1.80 0.06 -2.69", "Si 0.92 2.78 -2.69", "Si -4.52 -2.66 -2.69", "Si 2.28 -1.29 -3.84", "Si -0.44 -4.01 -3.84", "Si -0.44 1.42 -4.02", "Si -3.16 -1.30 -4.02", "Si 0.95 0.03 -5.29"]}, "run_times": ["r²SCAN relaxation in VASP (192 atoms): 1,240 s on 32 vCPUs (AMD EPYC).", "single points of a free atom or molecule in VASP, in several spin states (r²SCAN) (1 atoms): 80 s on 16 vCPUs (AMD EPYC).", "a leg of a r²SCAN trajectory in VASP, 10 runs (193 atoms): 5,784 to 14,938 s each on 32 vCPUs (AMD EPYC, Intel Xeon).", "single points in VASP (r²SCAN, r²SCAN+rVV10, PBEsol, RPBE), 2 runs (192 to 193 atoms): 563 to 1,895 s each on 32 vCPUs (AMD EPYC).", "single points of a free atom or molecule in VASP, in several spin states (r²SCAN, r²SCAN+rVV10, PBEsol, RPBE) (1 atoms): 267 s on 16 vCPUs (AMD EPYC).", "r²SCAN single point in VASP, with Bader's charges by critic2 (192 atoms): 284 s on 32 vCPUs (AMD EPYC).", "single point in VASP (r²SCAN), 2 runs (192 to 193 atoms): 621 to 1,401 s each on 32 vCPUs (AMD EPYC)."]}